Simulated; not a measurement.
{"material": "amorphous Sr₄₇Si₃₇Ta₁₆ oxide", "family": "silicate, aluminate and oxynitride glasses", "design": {"Al": 0, "Mg": 0, "Sr": 47, "La": 0, "Y": 0, "Sc": 0, "Ta": 16, "Ti": 0, "nitrogen": 0}, "nominal_atomic_percent": {"Sr": 18.01, "Si": 14.18, "Ta": 6.13, "O": 61.69}, "method": "One small cell of this glass, which a learned potential quenched from the melt. r²SCAN in the DFT code relaxed the atoms without spin, in a cell whose volume the potential had set, and HSE06 was run on the result. A gap lies between a cell's highest filled and lowest empty levels at Γ, so tail and defect states count. The formation energy is from the elements' crystals and O₂ and N₂ molecules, with no correction. The quench is many orders of magnitude faster than any real melt's, and the glass has no hydrogen or pores, so a deposited film may be denser or lighter. This composition may crystallise or unmix when it is really melted.", "check_against_measurements": "None of these values has been checked against measurements.", "atoms_in_the_cell": {"O": 49, "Si": 12, "Sr": 15, "Ta": 4}, "shows_crystalline_order": false, "formation_energy_ev_per_atom": -3.137, "r2scan_gap_ev": 4.039, "hse06_gap_ev": 5.197, "relaxation": {"converged": true, "steps": 10, "energy_change_ev": -0.198, "largest_force_left_ev_per_angstrom": 0.037}, "structure_from_the_learned_potential": {"cubic_cell_side_angstrom": 10.697, "positions_angstrom": {"O": [[2.422, 9.907, 8.09], [1.6, 10.22, 1.198], [7.684, 7.184, 4.033], [1.507, 6.569, 6.758], [0.559, 2.133, 2.374], [9.349, 6.396, 9.359], [4.976, 9.888, 8.989], [3.813, 7.59, 8.117], [4.551, 5.42, 9.063], [0.03, 1.288, 7.477], [10.225, 6.572, 3.455], [2.23, 5.149, 4.03], [3.283, 4.722, 6.492], [10.475, 4.073, 0.766], [2.353, 10.161, 4.292], [5.732, 3.022, 8.235], [7.677, 8.582, 9.43], [3.25, 8.677, 10.416], [8.392, 0.333, 2.804], [1.156, 3.272, 5.557], [6.4, 5.322, 7.254], [3.552, 2.831, 4.619], [4.946, 10.519, 4.354], [2.14, 7.637, 1.879], [5.099, 0.874, 6.767], [9.93, 8.719, 0.04], [3.772, 3.442, 0.763], [9.801, 1.61, 0.061], [9.815, 8.835, 4.752], [1.622, 2.183, 10.685], [7.181, 0.882, 5.197], [3.935, 7.974, 4.303], [6.503, 9.284, 6.198], [6.068, 1.417, 0.044], [2.45, 4.044, 9.061], [1.309, 6.37, 9.167], [5.995, 6.992, 1.802], [7.581, 2.802, 3.476], [10.458, 4.457, 7.616], [7.431, 0.71, 8.532], [7.991, 5.27, 2.117], [5.857, 5.337, 3.807], [9.45, 6.588, 6.013], [3.898, 9.635, 2.174], [6.834, 4.741, 9.937], [3.663, 1.71, 9.255], [8.422, 3.11, 6.704], [10.044, 8.392, 8.092], [9.636, 1.659, 4.781]], "Si": [[2.997, 2.93, 10.108], [9.26, 7.33, 4.523], [2.664, 9.026, 1.222], [5.898, 10.66, 5.685], [2.581, 4.033, 5.136], [0.228, 2.513, 0.829], [6.931, 6.198, 2.877], [9.174, 8.055, 9.474], [8.17, 1.402, 3.97], [3.782, 9.498, 3.828], [3.569, 9.072, 8.81], [5.91, 4.599, 8.607]], "Sr": [[0.03, 10.488, 3.139], [2.972, 1.614, 2.403], [6.105, 3.384, 5.64], [9.822, 4.113, 3.247], [8.739, 10.083, 6.83], [8.906, 3.706, 9.401], [5.821, 7.316, 10.127], [2.663, 1.007, 6.47], [5.682, 7.094, 5.826], [3.842, 5.909, 2.452], [1.547, 7.479, 4.556], [0.146, 6.519, 0.846], [0.714, 10.621, 9.624], [6.34, 3.487, 1.369], [7.993, 10.632, 0.372]], "Ta": [[10.194, 2.722, 6.465], [10.529, 6.38, 7.65], [5.649, 1.111, 8.915], [2.817, 5.733, 8.153]]}}, "structure_relaxed_by_dft": {"cubic_cell_side_angstrom": 10.697, "positions_angstrom": {"O": [[2.439, 9.873, 8.01], [1.589, 10.3, 1.224], [7.698, 7.181, 4.032], [1.508, 6.531, 6.75], [0.546, 2.157, 2.363], [9.377, 6.385, 9.354], [4.967, 9.856, 9.011], [3.817, 7.555, 8.159], [4.528, 5.375, 9.146], [0.046, 1.272, 7.471], [10.239, 6.615, 3.421], [2.263, 5.189, 4.023], [3.318, 4.767, 6.487], [10.445, 4.069, 0.756], [2.359, 10.172, 4.247], [5.737, 2.986, 8.324], [7.741, 8.595, 9.369], [3.117, 8.729, 10.388], [8.412, 0.403, 2.776], [1.166, 3.314, 5.577], [6.376, 5.295, 7.313], [3.559, 2.864, 4.645], [4.95, 10.539, 4.331], [2.08, 7.704, 1.889], [5.133, 0.893, 6.745], [9.979, 8.715, 0.002], [3.788, 3.378, 0.699], [9.778, 1.6, 0.069], [9.783, 8.858, 4.759], [1.586, 2.194, 10.666], [7.221, 0.824, 5.199], [3.952, 7.997, 4.278], [6.443, 9.261, 6.203], [6.04, 1.385, 0.054], [2.442, 4.006, 9.006], [1.317, 6.344, 9.141], [6.052, 6.991, 1.764], [7.534, 2.834, 3.548], [10.435, 4.433, 7.585], [7.407, 0.642, 8.592], [8.016, 5.255, 2.137], [5.854, 5.356, 3.787], [9.502, 6.565, 5.97], [3.901, 9.632, 2.14], [6.821, 4.742, 9.978], [3.607, 1.652, 9.206], [8.431, 2.971, 6.862], [10.088, 8.353, 8.047], [9.628, 1.738, 4.768]], "Si": [[2.978, 2.882, 10.063], [9.273, 7.349, 4.496], [2.622, 9.075, 1.22], [5.896, 10.648, 5.667], [2.588, 4.076, 5.133], [0.203, 2.515, 0.819], [6.948, 6.197, 2.871], [9.228, 8.043, 9.433], [8.154, 1.423, 3.974], [3.79, 9.521, 3.796], [3.553, 9.06, 8.799], [5.888, 4.569, 8.663]], "Sr": [[0.029, 10.517, 3.144], [2.952, 1.638, 2.387], [6.094, 3.346, 5.708], [9.83, 4.13, 3.253], [8.661, 10.028, 6.884], [8.899, 3.723, 9.402], [5.906, 7.304, 10.068], [2.714, 1.089, 6.539], [5.679, 7.052, 5.809], [3.869, 6.081, 2.485], [1.545, 7.535, 4.592], [0.116, 6.514, 0.88], [0.775, 10.618, 9.62], [6.312, 3.498, 1.387], [7.992, 10.614, 0.361]], "Ta": [[10.178, 2.694, 6.469], [10.545, 6.345, 7.62], [5.646, 1.074, 8.947], [2.84, 5.713, 8.176]]}}, "run_times": ["a learned potential's quench at 7 K/ps in LAMMPS, 4 melts to a run, 4 runs (399 to 403 atoms): 3,798 to 4,725 s each on 4 vCPUs (AMD EPYC).", "a learned potential's quench of 6 small cells in LAMMPS (78 atoms): 138 s on 4 vCPUs (Intel Xeon).", "r²SCAN relaxation, 6 runs (78 to 84 atoms): 33 to 142 s each on 16 vCPUs (AMD EPYC, Intel Xeon).", "r²SCAN single point, 6 runs (78 to 84 atoms): 6 to 18 s each on 16 vCPUs (AMD EPYC, Intel Xeon).", "HSE06 single point, 6 runs (78 to 84 atoms): 13 to 56 s each on 16 vCPUs (AMD EPYC, Intel Xeon)."]}